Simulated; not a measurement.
{"material": "Ta3B2", "structure_type": "space group P4/mbm", "space_group": "P4/mbm (127)", "method": "Plane-wave PAW DFT, on a perfect, fully ordered crystal. r²SCAN, PBEsol and RPBE each relaxed it at 0 K within its space group, and searched its primitive cell for a lower electronic or magnetic state. Each keeps its own lattice. The main method is r²SCAN, whose lattice and moments any further method takes, with no such search. Spin–orbit coupling is left out unless it's named. The values are thermal means at 295 K over the interpolated bands' Fermi surface, of both spins. ρλ is the resistivity times the mean free path if every state has the same path, and at equal specularity and reflection a lower one usually means that walls and grain boundaries cost less. Its mean is that of the mean conductivity. The ballistic conductance is per area of the named plane. Sheets are counted in the double-zone scheme where the space group sticks bands together. A separate HSE06 run did search for a lower state, and the doubts give its result. These values have no lab check of their own.", "conventional_cell_by_method": {"r²SCAN": {"a_A": 6.1812, "c_A": 3.287}, "PBEsol": {"a_A": 6.1544, "c_A": 3.2681}, "RPBE": {"a_A": 6.2351, "c_A": 3.3179}}, "primitive_cell_in_r²SCAN": {"vectors_A": [[6.1812, 0.0, 0.0], [0.0, 6.1812, 0.0], [0.0, 0.0, 3.287]], "fractional_sites": [["Ta", 0.0, 0.0, 0.0], ["Ta", 0.5, 0.5, 0.0], ["Ta", 0.1771, 0.6771, 0.5], ["Ta", 0.8229, 0.3229, 0.5], ["Ta", 0.3229, 0.1771, 0.5], ["Ta", 0.6771, 0.8229, 0.5], ["B", 0.3916, 0.8916, 0.0], ["B", 0.6084, 0.1084, 0.0], ["B", 0.1084, 0.3916, 0.0], ["B", 0.8916, 0.6084, 0.0]]}, "by_method": {"r²SCAN": {"rho_lambda_1e-16_ohm_m2": {"along a": 18.1, "along c": 11.4, "mean": 15.1}, "ballistic_conductance_1e15_S_m2": {"(001)": 0.616, "(100)": 0.455, "(110)": 0.444, "(101)": 0.566, "(111)": 0.537, "mean over all planes": 0.496}, "area_of_both_spins_per_A2": 20.2, "mean_speed_1e5_m_s": 7.0, "states_per_eV_and_atom": 0.243}, "PBEsol": {"rho_lambda_1e-16_ohm_m2": {"along a": 17.2, "along c": 11.0, "mean": 14.5}, "ballistic_conductance_1e15_S_m2": {"(001)": 0.638, "(100)": 0.475, "(110)": 0.461, "(101)": 0.588, "(111)": 0.56, "mean over all planes": 0.518}, "area_of_both_spins_per_A2": 21.1, "mean_speed_1e5_m_s": 6.79, "states_per_eV_and_atom": 0.256}, "RPBE": {"rho_lambda_1e-16_ohm_m2": {"along a": 18.2, "along c": 11.5, "mean": 15.2}, "ballistic_conductance_1e15_S_m2": {"(001)": 0.611, "(100)": 0.451, "(110)": 0.44, "(101)": 0.562, "(111)": 0.534, "mean over all planes": 0.493}, "area_of_both_spins_per_A2": 20.1, "mean_speed_1e5_m_s": 6.5, "states_per_eV_and_atom": 0.267}, "r²SCAN with spin–orbit coupling": {"rho_lambda_1e-16_ohm_m2": {"along a": 18.8, "along c": 11.5, "mean": 15.5}, "ballistic_conductance_1e15_S_m2": {"(001)": 0.609, "(100)": 0.438, "(110)": 0.429, "(101)": 0.558, "(111)": 0.528, "mean over all planes": 0.484}, "area_of_both_spins_per_A2": 19.7, "mean_speed_1e5_m_s": 6.65, "states_per_eV_and_atom": 0.253}, "LAK": {"rho_lambda_1e-16_ohm_m2": {"along a": 18.3, "along c": 11.8, "mean": 15.4}, "ballistic_conductance_1e15_S_m2": {"(001)": 0.601, "(100)": 0.447, "(110)": 0.439, "(101)": 0.552, "(111)": 0.523, "mean over all planes": 0.486}, "area_of_both_spins_per_A2": 19.8, "mean_speed_1e5_m_s": 7.12, "states_per_eV_and_atom": 0.237}, "TASK": {"rho_lambda_1e-16_ohm_m2": {"along a": 18.5, "along c": 11.6, "mean": 15.5}, "ballistic_conductance_1e15_S_m2": {"(001)": 0.605, "(100)": 0.444, "(110)": 0.434, "(101)": 0.555, "(111)": 0.526, "mean over all planes": 0.485}, "area_of_both_spins_per_A2": 19.8, "mean_speed_1e5_m_s": 7.42, "states_per_eV_and_atom": 0.225}, "HSE06": {"rho_lambda_1e-16_ohm_m2": {"along a": 18.7, "along c": 11.8, "mean": 15.6}, "ballistic_conductance_1e15_S_m2": {"(001)": 0.599, "(100)": 0.439, "(110)": 0.431, "(101)": 0.549, "(111)": 0.519, "mean over all planes": 0.48}, "area_of_both_spins_per_A2": 19.5, "mean_speed_1e5_m_s": 7.93, "states_per_eV_and_atom": 0.21}}, "mean_rho_lambda": {"range_across_methods_as_percent_of_their_mean": 7.6, "over_copper's_in_the_same_functional": {"r²SCAN": 2.3, "PBEsol": 2.22, "RPBE": 2.2, "r²SCAN with spin–orbit coupling": 2.35, "LAK": 2.34, "TASK": 2.35, "HSE06": 2.38}}, "sheets_in_r²SCAN_at_0_K_with_at_least_1_percent_of_the_area": [{"copies": 1, "form": "open", "percent_of_the_area": 78.0, "mean_speed_1e5_m_s": 7.27}, {"copies": 1, "form": "closed, around holes", "percent_of_the_area": 17.0, "mean_speed_1e5_m_s": 5.47}, {"copies": 1, "form": "closed, around electrons", "percent_of_the_area": 3.4, "mean_speed_1e5_m_s": 7.74}, {"copies": 1, "form": "closed, around holes", "percent_of_the_area": 1.2, "mean_speed_1e5_m_s": 4.71}], "percent_of_the_projected_states_within_0.1_eV_of_the_Fermi_level_in_r²SCAN": {"Ta s": 4, "Ta p": 4, "Ta d": 79, "B s": 1, "B p": 13}, "notes_on_the_results": {"doubts": ["In HSE06 the program warned of a possible lower state, with a gap or unpaired spins, though true metals can get that warning too. A search of the primitive cell found none."]}, "run_times": ["r²SCAN relaxation of the crystal, with a search for lower electronic states, in the DFT code (10 atoms): 133 s on 32 vCPUs (AMD EPYC 9755).", "PBEsol relaxation of the crystal, with a search for lower electronic states, in the DFT code (10 atoms): 48 s on 32 vCPUs (AMD EPYC).", "RPBE relaxation of the crystal, with a search for lower electronic states, in the DFT code (10 atoms): 80 s on 32 vCPUs (AMD EPYC 9755).", "r²SCAN Fermi surface, in the DFT code (10 atoms): 54 s on 16 vCPUs (Intel Xeon).", "PBEsol Fermi surface, in the DFT code (10 atoms): 15 s on 16 vCPUs (Intel Xeon).", "RPBE Fermi surface, in the DFT code (10 atoms): 30 s on 16 vCPUs (AMD EPYC 9755).", "r²SCAN with spin–orbit coupling Fermi surface, in the DFT code (10 atoms): 99 s on 16 vCPUs (Intel Xeon).", "LAK Fermi surface, in the DFT code (10 atoms): 34 s on 16 vCPUs (AMD EPYC 9755).", "TASK Fermi surface, in the DFT code (10 atoms): 26 s on 16 vCPUs (Intel Xeon 6975P-C).", "HSE06 Fermi surface, in the DFT code (10 atoms): 69 s on 16 vCPUs (Intel Xeon 6975P-C).", "HSE06 Fermi surface after a search for lower electronic states, in the DFT code (10 atoms): 203 s on 16 vCPUs (Intel Xeon 6975P-C)."]}